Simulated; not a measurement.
{"series": "Local modes of N_i in β-Ga₂O₃, by charge", "what_changes": "the charge", "about": "These values are gathered from the members' own records, and the series may have further members that aren't given here. A pair of members is compared in the methods that have both. The methods disagree on it if two put it in opposite orders, each by more than any stated margin, and it's otherwise too close to tell if one is within that margin. Signs are counted likewise. A percentage is null where the mean size is within the margin. Agreement between methods doesn't show that they're right.", "quantities": [{"quantity": "the harmonic wavenumber of the highest local vibrational mode of the defect's light atoms and their neighbours, in cm⁻¹", "methods_and_checks": ["Plane-wave PAW DFT in VASP, by finite displacements, in cells of 64 to 224 sites. Each method relaxes the defect itself, on one fixed lattice. A mode counts as local only outside the host's phonon bands, so a defect with none may still vibrate faster than one whose mode lies in a gap between them. Another method's value is for the mode that is highest in r²SCAN, though it may not be that method's own highest. It's r²SCAN's value times their ratio, which may be from a smaller cell or fewer k-points. A small v is a vacancy. For modes of heavier atoms, r²SCAN passed a check against 45 measured lines in semiconductors, with none in an oxide. It found no mode for one. Its harmonic values of the rest were 2.0% off on average and 9% at worst, and its changes between defects in one host were 8% off, with the right sign in 269 of the 270 that were over 3%. HSE06 was about 2% off, and PBEsol and RPBE 3 to 4% too low."], "members": [{"member": "-1", "note": "In r²SCAN it lies 27% above the host's phonon bands. The light atom with the largest share is N (42%), which is nearest to O at 1.43 Å and Ga at 1.91 Å.", "r²SCAN": 1024.0, "HSE06": 1089.0, "PBEsol": 1028.0, "RPBE": 1020.0}, {"member": "0", "note": "In r²SCAN it lies 55% above the host's phonon bands. The light atom with the largest share is N (52%), which is nearest to O at 1.33 Å and Ga at 1.89 Å.", "r²SCAN": 1252.0, "HSE06": 1339.0, "PBEsol": 1250.0, "RPBE": 1231.0}, {"member": "+2", "note": "In r²SCAN it lies 58% above the host's phonon bands. The light atom with the largest share is N (59%), which is nearest to O at 1.30 Å and O at 1.39 Å.", "r²SCAN": 1281.0, "HSE06": 1345.0, "PBEsol": 1265.0, "RPBE": 1224.0}], "agreement": {"margin": 10.0, "all methods": {"on_each_member's_sign": {"agree": 3, "disagree": 0}, "on_each_pair's_order": {"agree": 2, "disagree": 0, "too_close_to_tell": 1}}, "HSE06 against r²SCAN": {"on_each_member's_sign": {"agree": 3, "disagree": 0}, "on_each_pair's_order": {"agree": 2, "disagree": 0, "too_close_to_tell": 1}, "mean_difference": 72.0, "mean_absolute_difference_as_percent_of_the_mean_size": 6.1, "mean_absolute_difference_in_changes_between_members_as_percent_of_their_mean_size": 8.9}, "PBEsol against r²SCAN": {"on_each_member's_sign": {"agree": 3, "disagree": 0}, "on_each_pair's_order": {"agree": 3, "disagree": 0}, "mean_difference": -4.67, "mean_absolute_difference_as_percent_of_the_mean_size": 0.6, "mean_absolute_difference_in_changes_between_members_as_percent_of_their_mean_size": 7.8}, "RPBE against r²SCAN": {"on_each_member's_sign": {"agree": 3, "disagree": 0}, "on_each_pair's_order": {"agree": 2, "disagree": 0, "too_close_to_tell": 1}, "mean_difference": -27.3, "mean_absolute_difference_as_percent_of_the_mean_size": 2.3, "mean_absolute_difference_in_changes_between_members_as_percent_of_their_mean_size": 20.6}}}]}